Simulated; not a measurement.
{"formula": "Pd4AuSe8", "space_group": "F-43m", "property": "Bader charges", "method": {"name": "r²SCAN, with Bader's analysis of the density", "program": "our DFT code", "known_error": "In our tests on over 100 crystals, our DFT code's and VASP's mean charges of an element differed by 0.01 e in the median, and by about 0.3 e at most, in perchlorates, where our DFT code's match a calculation with all the electrons."}, "notes": ["A Bader charge is not an oxidation state: in a salt it's usually smaller, and in an alloy it also counts how the atoms share the space.", "Our own script averages the atoms' charges, and gives any maximum of the density on a bond between two like atoms of a non-metal or metalloid to those atoms.", "Electrons between the atoms, as in an electride, count as an atom's unless the density has a maximum there.", "The values leave out spin–orbit coupling."], "structure": {"cell": {"a": 10.588}, "sites": [["Au", "4a", 0, 0, 0], ["Pd", "16e", 0.3779, 0.3779, 0.3779], ["Se", "16e", 0.1387, 0.1387, 0.1387], ["Se", "16e", 0.6145, 0.6145, 0.6145]], "relaxed_in": "r²SCAN", "starting_structure": "a guess, made by putting other elements into a known structure and scaling its cell"}, "values": {"mean_charges_e": {"Pd": 0.32, "Au": 0.05, "Se": -0.17}, "mean_basin_volumes_Å3": {"Au": 27.2, "Pd": 15.8, "Se": 25.8}}, "ground_state": {"method": "r²SCAN", "program": "our DFT code", "energy_above_hull_meV_per_atom": 49, "magnetic_order": "none"}, "run_times": {"this_property": ["Our DFT code, r²SCAN single point with Bader charges (13 atoms, 7×7×7 k-mesh): 37 s on 4 vCPUs (Intel Xeon)."]}}